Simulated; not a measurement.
{"series": "Reactions with BH3 in the gas: exchange of ligands, by its B–H, at a precursor's dmap", "what_changes": "the precursor, which may be a fragment of one or the product of its earlier exchanges, and may never have been made", "about": "These values are gathered from the members' own records, and the series may have further members that aren't given here. A pair of members is compared in the methods that have both. The methods disagree on it if two put it in opposite orders, each by more than any stated margin, and it's otherwise too close to tell if one is within that margin. Signs are counted likewise. A percentage is null where the mean size is within the margin. Agreement between methods doesn't show that they're right.", "quantities": [{"quantity": "the reaction's enthalpy at 298 K, in kJ/mol", "methods_and_checks": ["Single points in def2-TZVPD in PySCF, on ωB97X-D3(BJ) structures (or in a few cases ωB97X-V's) that the learned potential OrbMol-v2 proposed, with harmonic thermal terms. Each is one reaction of free molecules in the gas, which was listed by rule, and the pair may react faster in another way. Against measurements on small molecules, ωB97M-V missed three of our five marks. Its reaction enthalpies are off by 7 kJ/mol on average (8%) in 27 cases with no transition metal, which passed, and by 20 (24%) in 14 with one, which missed. Its 16 rates of abstraction are off threefold on average, which passed. Its 12 other rates are off twentyfold, and their changes between like cases by 106%, which missed. The worst are its only two of transition metals: Ti(NMe2)4 with NH3 is ten million times too slow, for no known reason, and Fe(CO)4 with H2, which changes spin, 20,000 times too fast. Its 20 activation energies are off by 7 kJ/mol (42%), which missed. In that order CCSD(T), which lacks that Ti case, is off by 6%, 16%, elevenfold, eightfold and 21%. Four more cases have no calculated rate. Nearly all the rates are of silanes and germanes, and none is of Mo, W, Ru, Rh or Ir, nor of an exchange between centres, a silylation, an addition to an oxo or a transfer of O."], "members": [{"member": "Cu(dmap)2 + BH3 → CuH(dmap) + BH2OCH(CH2N(CH3)2)(CH3) (dmap is 1-dimethylamino-2-propoxide, C5H12NO)", "note": "Its own record has doubts.", "ωB97M-V": -53.2, "PW6B95-D3(BJ)": -55.8, "PBE0-D3(BJ)": -60.9, "r²SCAN-D4": -50.9}, {"member": "Ni(dmap)2 + BH3 → NiH(dmap) + BH2OCH(CH2N(CH3)2)(CH3) (dmap is 1-dimethylamino-2-propoxide, C5H12NO) (NiH(dmap) as a triplet)", "note": "Its own record has doubts.", "ωB97M-V": -25.2, "PW6B95-D3(BJ)": -27.3, "PBE0-D3(BJ)": -40.3, "r²SCAN-D4": -13.2}], "agreement": {"margin": 4.0, "all methods": {"on_each_member's_sign": {"agree": 2, "disagree": 0}, "on_each_pair's_order": {"agree": 1, "disagree": 0}}, "PW6B95-D3(BJ) against ωB97M-V": {"on_each_member's_sign": {"agree": 2, "disagree": 0}, "on_each_pair's_order": {"agree": 1, "disagree": 0}, "mean_difference": -2.35, "mean_absolute_difference_as_percent_of_the_mean_size": 6.0, "mean_absolute_difference_in_changes_between_members_as_percent_of_their_mean_size": 1.8}, "PBE0-D3(BJ) against ωB97M-V": {"on_each_member's_sign": {"agree": 2, "disagree": 0}, "on_each_pair's_order": {"agree": 1, "disagree": 0}, "mean_difference": -11.4, "mean_absolute_difference_as_percent_of_the_mean_size": 29.1, "mean_absolute_difference_in_changes_between_members_as_percent_of_their_mean_size": 26.4}, "r²SCAN-D4 against ωB97M-V": {"on_each_member's_sign": {"agree": 2, "disagree": 0}, "on_each_pair's_order": {"agree": 1, "disagree": 0}, "mean_difference": 7.15, "mean_absolute_difference_as_percent_of_the_mean_size": 18.2, "mean_absolute_difference_in_changes_between_members_as_percent_of_their_mean_size": 34.6}}}]}